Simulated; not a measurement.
{"material": "P4₂/mnm MoO₂(100) on Pnma SrCO₃(100)", "family": "metals on semiconductors and insulators", "design": {"substrate": "SrCO3", "film": "MoO2 P4_2/mnm", "fit": 1}, "method": "One abrupt interface between two stoichiometric slabs in vacuum, at 0 K, with the film strained to the substrate. Indices are on the axes of each space group's standard setting. Each crystal was relaxed beforehand in r²SCAN+rVV10 in VASP. The learned potential PET-MAD ranked its faces and endings, and with D3 chose the arrangement, and but for magnetic metals and some other magnets set the film's thinning and inner displacements and each slab's far face, which DFT holds as they are. r²SCAN+rVV10 in our DFT code (PAW, 480 eV, dipole correction) relaxed up to 6 Å on each side of the interface, and the same atoms of each slab alone, for up to three pairs of endings. The values are those of the pair with the highest work of separation less the cost of its two cuts, which is the potential's less what the bare slabs gain in DFT. Band edges are those of the unstrained bulk crystals in HSE06, plus any spin–orbit shift from r²SCAN in VASP, lined up by the atoms' potentials in each slab's middle, and followed to the interface along any field there.", "check_against_measurements": {"summary": "The barriers were compared with published measurements on 249 pairs, whatever face was measured and with a pair's two barriers related by its measured gap, and were 0.45 eV off for electrons and 0.53 for holes (root mean square), with the largest misses on wide gaps. Their differences between two substrates under one metal beat predicting none, though for electrons only narrowly without the gaps of over 5 eV, but those between two metals on one substrate didn't: they were 0.44 eV off against 0.38, though 70% of those measured at 0.2 eV or more had the right sign. The works were compared with those of 62 pairs, mostly from liquid drops on ceramics or glass and then raised by 28% (the median by which the solid metals' calculated surface energies exceed their liquids' measured surface tensions), and were 0.76 J/m² too high on average, most of all on nitrides, SiC and diamond, and their differences were worse than predicting none (1.04 against 0.54 J/m²). The dipole is unchecked. Where two metals' barriers were calculated to differ by 0.65 eV or more, the measured difference was typically a third of that, so a ranking of metals is the calculation's, and may not hold in real contacts. The 25 electron barriers that were calculated at 0.6 eV or less, with 1.5 eV or more for holes, were 0.5 eV too low on average. About a fifth of the library was added after this comparison: most of its magnets, ordered alloys and semimetals, every crystal of over 24 atoms, and those with Pr, Nd or a noble gas. Eleven electron barriers with those metals, seven of them Cr's, were then 0.77 eV off, or 0.43 without Cr on BN, which was 2.2 eV too low. Three more were stopped unfinished.", "properties": {"electron barrier": {"bar": "missed, with an error in a change of substrate of 0.63 eV, against a bar of 0.40 and 1.31 for predicting no change", "least_change_taken_as_resolved": "0.65 eV"}, "hole barrier": {"bar": "missed, with an error in a change of substrate of 0.80 eV, against a bar of 0.40 and 1.71 for predicting no change", "least_change_taken_as_resolved": "0.8 eV"}}, "failed": {"a barrier's change between two metals on one substrate": "an error of 0.44 eV, against a bar of 0.40 and 0.38 for predicting no change", "work of separation": "an error in a change of 1.04 J/m², against a bar of 0.45 and 0.54 for predicting no change"}}, "known_limit": "Against measurements of liquid metals on crystals with a gap, this method's works of separation did worse than predicting no change. They are those of ideal, clean faces, and can be many times the measured ones, above all on diamond, SiC and nitrides.", "warnings": ["MoO₂ is taken to have no magnetic order, and so has no spin here, whether or not r²SCAN would give it a moment.", "Nothing tests how far the two crystals would react in time, or whether this interface could be grown. Other faces, endings or oxygen contents can give very different values."], "caution": "Some of these results are doubtful; see the notes after them.", "substrate": {"formula": "SrCO3", "space_group": "Pnma", "lattice_lengths_A": [5.914, 5.107, 8.407], "face": "(100)", "cells_in_the_ending": 1, "outer_planes_before_relaxing": "CO₃, Sr₂ at 1.0 Å, CO₃ at 1.9 Å, CO₃ at 3.0 Å", "on_the_relaxed_bare_face": "each element's outermost atom lies at a depth of 0.0 Å for C, 0.0 Å for O and 0.8 Å for Sr", "hse06_gap_eV": 6.4, "r2scan_rvv10_gap_without_spin_orbit_coupling_eV": 5.05, "spin_orbit_coupling_included": true, "bare_ionisation_energy_eV": 7.28, "bare_electron_affinity_eV": 0.88}, "film": {"formula": "MoO2", "space_group": "P4_2/mnm", "lattice_lengths_A": [4.912, 4.912, 2.706], "face": "(100)", "cells_in_the_ending": 1, "outer_planes_before_relaxing": "O, Mo at 1.1 Å, O at 2.1 Å, O at 2.5 Å", "on_the_relaxed_bare_face": "each element's outermost atom lies at a depth of 0.0 Å for O and 1.3 Å for Mo", "note": "The lattice lengths are the unstrained crystal's, and the bare levels the strained film's.", "bare_work_function_eV": 6.2}, "fit": "3 cells of MoO₂(100) on 1 of SrCO₃(100), with [010] along [010], in 42.9 Å² and 115 atoms; the film is strained by +4.0% and +3.6% in the plane and −5.0% along its normal", "values": {"electron_barrier_eV": 2.83, "hole_barrier_eV": 3.57, "work_of_separation_J_per_m2": 1.18, "shortest_distance_across_A": 2.13, "interface_dipole_eV": 2.5}, "standard_errors": {}, "definitions": {"electron_barrier_eV": "The substrate's conduction edge less the Fermi level.", "hole_barrier_eV": "The Fermi level less the substrate's valence edge.", "work_of_separation_J_per_m2": "The energy to part the interface into two relaxed slabs, with the film still strained.", "shortest_distance_across_A": "The shortest distance between an atom of the substrate and one of the film.", "interface_dipole_eV": "How far joining raises the film's levels against the substrate's, from where a common vacuum level puts them."}, "search": ["the learned potential PET-MAD, with D3's dispersion, relaxed 32 placings, and has a work of separation of 0.94 J/m² for this one", "SrCO₃ ends, before relaxing and in one cell of its face, in CO₃, Sr₂ at 1.0 Å, CO₃ at 1.9 Å, CO₃ at 3.0 Å", "MoO₂ ends, before relaxing and in one cell of its face, in O, Mo at 1.1 Å, O at 2.1 Å, O at 2.5 Å"], "other_endings": [], "bonding": "shortest distance across 2.13 Å (Mo–O, the film's atom first); contacts within 1.17 times their covalent radii and 0.7 Å of both atoms' shortest: Mo–O 4.7 per nm² at 2.13–2.14 Å, O–Sr 7.0 per nm² at 2.54–2.99 Å", "structure": {"cell_A": [[5.107, 0.0, 0.0], [0.0, 8.407, 0.0], [0.0, 0.0, 46.08]], "symbols": "C O O O Sr Sr O O O C C O O O Sr Sr O O O C C O O O Sr Sr O O O C C O O O Sr Sr O O O C C O O O Sr Sr O O O C C O O O Sr Sr O O O C C O O O Sr Sr O O O C O Mo O O Mo O O Mo O O Mo O O Mo O O Mo O O Mo O O Mo O O Mo O O Mo O O Mo O O Mo O O Mo O O Mo O O Mo O", "substrate_atoms": 70, "positions_from_the_learned_potential_A": [[1.28, 2.13, 6.78], [0.17, 2.79, 6.82], [2.39, 2.79, 6.84], [1.28, 0.85, 6.78], [1.28, 4.83, 7.79], [3.83, 0.88, 7.62], [3.83, 5.0, 8.58], [4.94, 6.92, 8.49], [2.72, 6.92, 8.49], [3.83, 6.29, 8.54], [1.28, 2.18, 9.71], [0.16, 1.54, 9.7], [2.39, 1.54, 9.7], [1.28, 3.46, 9.81], [1.28, 7.73, 10.53], [3.83, 3.51, 10.68], [3.83, 7.68, 11.48], [4.94, 5.75, 11.55], [2.72, 5.75, 11.55], [3.83, 6.4, 11.55], [1.28, 2.03, 12.63], [0.16, 2.68, 12.63], [2.4, 2.68, 12.63], [1.28, 0.74, 12.69], [1.28, 4.91, 13.54], [3.83, 0.7, 13.62], [3.83, 4.94, 14.47], [4.95, 6.88, 14.53], [2.71, 6.88, 14.53], [3.83, 6.23, 14.53], [1.28, 2.18, 15.58], [0.16, 1.53, 15.58], [2.4, 1.53, 15.58], [1.28, 3.46, 15.65], [1.28, 7.7, 16.5], [3.83, 3.5, 16.58], [3.83, 7.67, 17.43], [4.95, 5.73, 17.49], [2.71, 5.73, 17.49], [3.83, 6.38, 17.49], [1.28, 2.03, 18.54], [0.16, 2.68, 18.54], [2.4, 2.68, 18.54], [1.28, 0.74, 18.6], [1.28, 4.91, 19.45], [3.83, 0.7, 19.53], [3.83, 4.94, 20.39], [4.95, 6.88, 20.45], [2.71, 6.88, 20.45], [3.83, 6.23, 20.45], [1.28, 2.19, 21.55], [0.16, 1.55, 21.55], [2.39, 1.54, 21.55], [1.28, 3.47, 21.62], [1.28, 7.72, 22.36], [3.83, 3.51, 22.47], [3.85, 7.68, 23.3], [4.91, 5.72, 23.31], [2.69, 5.78, 23.51], [3.82, 6.4, 23.4], [1.36, 2.04, 24.56], [0.23, 2.68, 24.55], [2.46, 2.69, 24.6], [1.36, 0.75, 24.58], [1.14, 4.96, 25.35], [3.97, 0.67, 25.39], [3.1, 5.38, 27.33], [4.28, 6.53, 25.85], [3.18, 7.66, 27.38], [3.53, 6.51, 26.88], [1.76, 3.76, 39.3], [1.6, 2.36, 38.01], [0.44, 3.76, 37.16], [3.08, 2.36, 36.89], [4.09, 3.76, 35.72], [0.05, 2.36, 34.74], [2.6, 3.76, 34.51], [1.56, 2.36, 33.43], [0.52, 3.76, 32.4], [3.1, 2.35, 32.13], [4.14, 3.85, 31.22], [0.01, 2.39, 30.09], [2.75, 3.72, 29.81], [1.47, 2.47, 28.97], [1.08, 3.66, 27.5], [1.76, 6.56, 39.3], [1.6, 5.16, 38.01], [0.44, 6.57, 37.16], [3.08, 5.16, 36.89], [4.09, 6.56, 35.72], [0.05, 5.16, 34.74], [2.6, 6.57, 34.51], [1.56, 5.17, 33.43], [0.51, 6.57, 32.38], [3.05, 5.19, 32.16], [4.12, 6.59, 31.08], [0.09, 5.14, 30.02], [2.55, 6.56, 29.76], [1.58, 5.0, 28.85], [0.84, 6.51, 27.79], [1.76, 0.96, 39.3], [1.6, 7.96, 38.01], [0.44, 0.96, 37.16], [3.08, 7.96, 36.89], [4.09, 0.96, 35.72], [0.05, 7.96, 34.74], [2.6, 0.96, 34.51], [1.56, 7.97, 33.43], [0.49, 0.96, 32.38], [3.03, 7.96, 32.15], [4.11, 0.85, 31.14], [0.06, 7.98, 29.96], [2.63, 0.98, 29.69], [1.5, 7.94, 28.72], [1.07, 1.02, 27.66]], "relaxed_positions_A": [[1.28, 2.13, 6.78], [0.17, 2.79, 6.82], [2.39, 2.79, 6.84], [1.28, 0.85, 6.78], [1.28, 4.83, 7.79], [3.83, 0.88, 7.62], [3.83, 5.0, 8.58], [4.94, 6.92, 8.49], [2.72, 6.92, 8.49], [3.83, 6.29, 8.54], [1.28, 2.18, 9.71], [0.16, 1.54, 9.7], [2.39, 1.54, 9.7], [1.28, 3.46, 9.81], [1.28, 7.73, 10.53], [3.83, 3.51, 10.68], [3.83, 7.68, 11.48], [4.94, 5.75, 11.55], [2.72, 5.75, 11.55], [3.83, 6.4, 11.55], [1.28, 2.03, 12.63], [0.16, 2.68, 12.63], [2.4, 2.68, 12.63], [1.28, 0.74, 12.69], [1.28, 4.91, 13.54], [3.83, 0.7, 13.62], [3.83, 4.94, 14.47], [4.95, 6.88, 14.53], [2.71, 6.88, 14.53], [3.83, 6.23, 14.53], [1.28, 2.18, 15.58], [0.16, 1.53, 15.58], [2.4, 1.53, 15.58], [1.28, 3.46, 15.65], [1.28, 7.7, 16.5], [3.83, 3.5, 16.58], [3.83, 7.67, 17.43], [4.95, 5.73, 17.49], [2.71, 5.73, 17.49], [3.83, 6.38, 17.49], [1.28, 2.03, 18.54], [0.16, 2.68, 18.54], [2.4, 2.68, 18.54], [1.28, 0.74, 18.6], [1.28, 4.91, 19.45], [3.83, 0.7, 19.53], [3.83, 4.94, 20.39], [4.95, 6.88, 20.45], [2.71, 6.88, 20.45], [3.83, 6.23, 20.45], [1.28, 2.2, 21.52], [0.16, 1.55, 21.51], [2.39, 1.55, 21.51], [1.28, 3.48, 21.6], [1.28, 7.72, 22.39], [3.83, 3.51, 22.52], [3.85, 7.69, 23.28], [4.92, 5.74, 23.31], [2.69, 5.78, 23.42], [3.82, 6.41, 23.37], [1.38, 2.04, 24.57], [0.26, 2.68, 24.54], [2.49, 2.69, 24.63], [1.39, 0.75, 24.55], [1.14, 4.99, 25.41], [4.02, 0.67, 25.49], [3.17, 5.37, 27.41], [4.06, 6.51, 25.74], [3.23, 7.63, 27.45], [3.52, 6.49, 26.89], [1.72, 3.73, 39.28], [1.56, 2.33, 37.98], [0.41, 3.73, 37.14], [3.05, 2.33, 36.87], [4.06, 3.73, 35.69], [0.01, 2.33, 34.71], [2.56, 3.74, 34.49], [1.52, 2.33, 33.41], [0.44, 3.73, 32.34], [3.02, 2.32, 32.06], [4.07, 3.82, 31.11], [-0.02, 2.32, 30.0], [2.63, 3.69, 29.63], [1.39, 2.32, 28.87], [1.1, 3.67, 27.58], [1.72, 6.53, 39.28], [1.56, 5.13, 37.98], [0.41, 6.54, 37.14], [3.05, 5.13, 36.87], [4.06, 6.53, 35.69], [0.01, 5.13, 34.71], [2.56, 6.54, 34.49], [1.52, 5.14, 33.41], [0.49, 6.53, 32.36], [3.02, 5.12, 32.14], [4.12, 6.59, 31.1], [0.04, 5.15, 29.97], [2.57, 6.54, 29.9], [1.55, 5.26, 28.81], [0.8, 6.49, 27.48], [1.72, 0.93, 39.28], [1.56, 7.93, 37.98], [0.41, 0.93, 37.14], [3.05, 7.94, 36.87], [4.06, 0.93, 35.69], [0.01, 7.93, 34.71], [2.56, 0.93, 34.49], [1.52, 7.94, 33.41], [0.45, 0.92, 32.34], [3.01, 7.95, 32.16], [4.08, 0.8, 31.09], [0.07, 7.92, 29.93], [2.63, 0.94, 29.58], [1.55, 7.77, 28.74], [1.05, 0.99, 27.56]], "largest_force_eV_per_A": 0.106}, "notes_on_the_results": {"warnings": ["The joined cell has rearranged, moving an atom of O in SrCO₃ by 1.4 Å, and another search could end elsewhere."]}, "run_times": ["structure search with the learned potential PET-MAD and D3 (115 atoms): 405 s on 16 vCPUs (AMD EPYC).", "r²SCAN+rVV10 potentials and edges of a bulk crystal in our DFT code (20 atoms): 7 s on 16 vCPUs (AMD EPYC).", "HSE06 band edges of a bulk crystal in our DFT code (20 atoms): 9 s on 16 vCPUs (AMD EPYC).", "r²SCAN+rVV10 relaxation of a slab in our DFT code, 3 runs (45 to 115 atoms): 53 to 1,032 s each on 16 vCPUs (Intel Xeon).", "r²SCAN+rVV10 single point of a slab in our DFT code, 3 runs (45 to 115 atoms): 65 to 441 s each on 16 vCPUs (Intel Xeon)."]}